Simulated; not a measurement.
{"material": "P-3m1 HfS₂(0001) on R-3 CaSnO₃(0001)", "family": "junctions of semiconductors and insulators", "design": {"substrate": "CaSnO3 R-3", "film": "HfS2", "fit": 1}, "method": "One abrupt interface between two stoichiometric slabs in vacuum, at 0 K, with the film strained to the substrate. Indices are on the axes of each space group's standard setting. Each crystal was relaxed beforehand in r²SCAN+rVV10 in VASP. The learned potential PET-MAD ranked its faces and endings, and with D3 chose the arrangement, and but for magnetic metals and some other magnets set the film's thinning and inner displacements and each slab's far face, which DFT holds as they are. r²SCAN+rVV10 in our DFT code (PAW, 480 eV, dipole correction) relaxed up to 6 Å on each side of the interface, and the same atoms of each slab alone, for up to three pairs of endings. The values are those of the pair with the highest work of separation less the cost of its two cuts, which is the potential's less what the bare slabs gain in DFT. Band edges are those of the unstrained bulk crystals in HSE06, plus any spin–orbit shift from r²SCAN in VASP, lined up by the atoms' potentials in each slab's middle, and followed to the interface along any field there.", "check_against_measurements": {"summary": "The valence offsets were compared with published measurements on 103 pairs, whatever face was measured, and the conduction offsets on 40, many of them derived from measured gaps. They were 0.91 and 0.93 eV off (root mean square). Half of the valence offsets were within 0.38 eV, but 19 missed by over 1 eV, and the worst by 3.9 eV. Sorted afterwards, those with a face that is said to be made neutral by a partly filled plane, or with a warning of a field, did no better than predicting no change, and those with a gap of over 6 eV were about 1.2 eV off. The work and the dipole are unchecked. About a fifth of the library was added after this comparison: most of its magnets, ordered alloys and semimetals, every crystal of over 24 atoms, and those with Pr, Nd or a noble gas.", "properties": {"valence offset": {"bar": "missed, with a mean error in a change of 0.92 eV, against a bar of 0.35 and 1.76 for predicting no change", "least_change_taken_as_resolved": "0.95 eV"}, "conduction offset": {"bar": "missed, with a mean error in a change of 0.70 eV, against a bar of 0.35 and 1.42 for predicting no change", "least_change_taken_as_resolved": "0.95 eV"}}}, "known_limit": "Our DFT code often warns that a k-mesh, which is shifted off Γ, lacks the crystal's symmetry. For 107 bulk crystals with that warning, the HSE06 gaps were within 0.1 eV of VASP's. Its effect on the slabs is untested.", "warnings": ["Nothing tests how far the two crystals would react in time, or whether this interface could be grown. Other faces, endings or oxygen contents can give very different values."], "substrate": {"formula": "CaSnO3", "space_group": "R-3", "lattice_lengths_A": [5.504, 5.504, 15.254], "face": "(0001)", "cells_in_the_ending": 1, "outer_planes_before_relaxing": "Ca, O₃ at 0.9 Å, Sn at 1.9 Å, Sn at 2.3 Å", "on_the_relaxed_bare_face": "each element's outermost atom lies at a depth of 0.0 Å for Ca, 0.6 Å for O and 1.6 Å for Sn", "hse06_gap_eV": 4.8, "r2scan_rvv10_gap_without_spin_orbit_coupling_eV": 3.74, "spin_orbit_coupling_included": true, "bare_ionisation_energy_eV": 5.34, "bare_electron_affinity_eV": 0.54}, "film": {"formula": "HfS2", "space_group": "P-3m1", "lattice_lengths_A": [3.63, 3.63, 5.885], "face": "(0001)", "cells_in_the_ending": 1, "outer_planes_before_relaxing": "S, Hf at 1.4 Å, S at 2.9 Å", "on_the_relaxed_bare_face": "each element's outermost atom lies at a depth of 0.0 Å for S and 1.4 Å for Hf", "note": "The lattice lengths are the unstrained crystal's, and the bare levels the strained film's.", "hse06_gap_eV": 1.85, "r2scan_rvv10_gap_without_spin_orbit_coupling_eV": 1.33, "spin_orbit_coupling_included": true, "bare_ionisation_energy_eV": 6.8, "bare_electron_affinity_eV": 4.95}, "fit": "7 cells of HfS₂(0001) on 3 of CaSnO₃(0001), with [5-4-10] along [10-10], in 78.7 Å² and 204 atoms; the film is strained by −0.7% and −0.7% in the plane and +0.7% along its normal", "values": {"valence_offset_eV": -0.52, "conduction_offset_eV": -3.48, "work_of_separation_J_per_m2": 0.35, "shortest_distance_across_A": 2.86, "interface_dipole_eV": 0.94, "alignment": "staggered (type II), with the lower conduction edge in HfS₂ and the higher valence edge in CaSnO₃"}, "standard_errors": {}, "definitions": {"valence_offset_eV": "The film's valence edge less the substrate's.", "conduction_offset_eV": "The film's conduction edge less the substrate's.", "work_of_separation_J_per_m2": "The energy to part the interface into two relaxed slabs, with the film still strained.", "shortest_distance_across_A": "The shortest distance between an atom of the substrate and one of the film.", "interface_dipole_eV": "How far joining raises the film's levels against the substrate's, from where a common vacuum level puts them."}, "search": ["the learned potential PET-MAD, with D3's dispersion, relaxed 32 placings, and has a work of separation of 0.63 J/m² for this one", "CaSnO₃ ends, before relaxing and in one cell of its face, in Ca, O₃ at 0.9 Å, Sn at 1.9 Å, Sn at 2.3 Å", "HfS₂ ends, before relaxing and in one cell of its face, in S, Hf at 1.4 Å, S at 2.9 Å"], "other_endings": [], "bonding": "shortest distance across 2.86 Å (S–Ca, the film's atom first); contacts within 1.17 times their covalent radii and 0.7 Å of both atoms' shortest: S–Ca 5.1 per nm² at 2.86–3.23 Å", "structure": {"cell_A": [[0.0, 9.532, 0.0], [-8.255, -4.766, 0.0], [0.0, 0.0, 56.0]], "symbols": "Ca O O O Sn Sn O O O Ca Ca O O O Sn Sn O O O Ca Ca O O O Sn Sn O O O Ca Ca O O O Sn Sn O O O Ca Ca O O O Sn Sn O O O Ca Ca O O O Sn Sn O O O Ca Ca O O O Sn Sn O O O Ca Ca O O O Sn Sn O O O Ca Ca O O O Sn Sn O O O Ca Ca O O O Sn Sn O O O Ca Ca O O O Sn Sn O O O Ca Ca O O O Sn Sn O O O Ca S Hf S S Hf S S Hf S S Hf S S Hf S S Hf S S Hf S S Hf S S Hf S S Hf S S Hf S S Hf S S Hf S S Hf S S Hf S S Hf S S Hf S S Hf S S Hf S S Hf S S Hf S S Hf S S Hf S S Hf S S Hf S S Hf S S Hf S S Hf S", "substrate_atoms": 120, "positions_from_the_learned_potential_A": [[-5.5, -0.0, 6.9], [-4.43, 1.77, 7.57], [-2.07, 0.04, 7.56], [-1.75, 2.96, 7.57], [-5.5, 3.18, 8.59], [-2.75, 1.59, 8.8], [-3.85, 3.0, 9.87], [-6.18, 4.7, 9.88], [-6.48, 1.83, 9.87], [-5.5, -0.0, 10.82], [-5.5, 3.18, 11.7], [-1.63, 0.17, 12.64], [-2.09, 3.27, 12.64], [-4.54, 1.32, 12.64], [-2.75, 1.59, 13.61], [-5.5, 0.0, 13.99], [-1.12, 1.42, 14.97], [-3.42, 3.08, 14.97], [-3.71, 0.26, 14.97], [-5.5, 3.18, 15.9], [-2.75, 1.59, 16.79], [-7.13, 3.35, 17.72], [-4.84, 1.68, 17.72], [-4.54, 4.5, 17.72], [-2.75, 4.77, 18.7], [-5.5, 3.18, 19.08], [-6.63, 4.6, 20.05], [-6.17, 1.5, 20.05], [-3.71, 3.44, 20.05], [-2.75, 1.59, 21.02], [-5.51, -0.0, 21.92], [-4.39, 1.78, 22.77], [-2.09, 0.07, 22.8], [-1.76, 2.91, 22.78], [-5.5, 3.17, 23.87], [-2.76, 1.59, 24.1], [-3.81, 3.03, 25.09], [-6.19, 4.72, 25.1], [-6.48, 1.75, 25.06], [-2.76, 4.75, 25.96], [-8.25, 4.77, 6.9], [-7.18, -3.0, 7.57], [-4.82, 4.81, 7.56], [-4.5, -1.81, 7.57], [-8.25, -1.59, 8.59], [-5.5, 6.35, 8.8], [-6.6, -1.76, 9.87], [-0.67, 4.7, 9.88], [-0.98, 1.83, 9.87], [-8.25, 4.76, 10.82], [-0.0, 3.18, 11.7], [-4.38, 4.94, 12.64], [-4.84, -1.5, 12.64], [-7.29, -3.44, 12.64], [-5.5, -3.18, 13.61], [-8.26, -4.77, 13.99], [-3.88, 6.18, 14.97], [-6.17, -1.68, 14.97], [-6.47, 5.03, 14.97], [-0.0, 3.18, 15.9], [-5.5, -3.18, 16.79], [-1.63, 3.35, 17.72], [-7.59, -3.08, 17.72], [-7.29, -0.26, 17.72], [-5.5, -0.0, 18.7], [-8.26, -1.59, 19.08], [-1.12, 4.6, 20.05], [-0.67, 1.5, 20.05], [-6.47, -1.32, 20.05], [-5.5, 6.35, 21.02], [-0.01, -0.0, 21.89], [-7.16, -3.0, 22.8], [-4.86, 4.83, 22.77], [-4.51, -1.86, 22.78], [-0.01, 3.18, 23.88], [-5.49, 6.35, 24.1], [-6.55, -1.73, 25.08], [-0.74, 4.72, 25.09], [-1.0, 1.81, 25.1], [-5.51, -0.01, 25.95], [-2.75, 4.77, 6.9], [-1.68, 6.53, 7.57], [-7.57, 0.04, 7.56], [-7.26, 2.96, 7.57], [-2.75, 7.94, 8.59], [-8.25, 1.59, 8.8], [-1.1, 7.77, 9.87], [-3.42, -0.07, 9.88], [-3.73, 6.6, 9.87], [-2.75, 4.76, 10.82], [-2.75, -1.59, 11.7], [-7.13, 0.17, 12.64], [-7.59, 3.27, 12.64], [-1.79, 6.09, 12.64], [-0.0, 6.36, 13.61], [-2.75, 4.77, 13.99], [-6.63, 1.42, 14.97], [-0.67, 7.85, 14.97], [-0.96, 5.03, 14.97], [-2.75, -1.59, 15.9], [-0.0, 6.36, 16.79], [-4.38, -1.42, 17.72], [-2.09, 6.45, 17.72], [-1.79, -0.26, 17.72], [-0.0, -0.0, 18.7], [-2.75, -1.59, 19.08], [-3.88, -0.17, 20.05], [-3.42, 6.26, 20.05], [-0.96, 8.21, 20.05], [-0.0, 6.35, 21.02], [-2.75, 4.76, 21.92], [-1.64, 6.55, 22.77], [-7.61, 0.06, 22.77], [-7.28, 2.92, 22.79], [-2.76, 7.94, 23.88], [-0.01, 6.34, 24.1], [-1.07, 7.78, 25.09], [-3.5, -0.04, 25.08], [-3.72, 6.53, 25.09], [-8.25, -4.76, 25.77], [-2.23, 0.49, 49.1], [-4.19, 1.17, 47.65], [-3.8, -0.88, 46.21], [-2.24, 0.48, 43.2], [-4.2, 1.17, 41.75], [-3.81, -0.88, 40.3], [-2.24, 0.48, 37.27], [-4.2, 1.17, 35.82], [-3.81, -0.88, 34.37], [-2.21, 0.52, 31.38], [-4.18, 1.19, 29.95], [-3.79, -0.85, 28.47], [-6.95, -3.6, 49.1], [-0.65, 1.85, 47.65], [-0.27, 9.34, 46.21], [-6.95, -3.6, 43.2], [-0.66, 1.85, 41.75], [-0.27, 9.34, 40.3], [-6.95, -3.6, 37.27], [-0.66, 1.85, 35.82], [-0.27, 9.34, 34.37], [-6.93, -3.57, 31.37], [-0.65, 1.91, 29.95], [-0.26, 9.36, 28.55], [-8.13, 2.53, 49.1], [-1.83, 7.98, 47.65], [-1.44, 5.93, 46.21], [-8.13, 2.53, 43.2], [-1.84, 7.97, 41.75], [-1.45, 5.93, 40.3], [-8.13, 2.53, 37.27], [-1.84, 7.97, 35.82], [-1.45, 5.93, 34.37], [-8.12, 2.55, 31.37], [-1.85, 7.99, 29.97], [-1.45, 5.96, 28.49], [-3.41, 6.61, 49.1], [-5.37, -2.24, 47.65], [-4.98, 5.25, 46.21], [-3.42, 6.61, 43.2], [-5.38, -2.24, 41.75], [-4.99, 5.25, 40.3], [-3.42, 6.61, 37.27], [-5.38, -2.24, 35.82], [-4.99, 5.25, 34.37], [-3.42, 6.65, 31.4], [-5.38, -2.22, 29.93], [-4.96, 5.26, 28.47], [-4.59, 3.21, 49.1], [-6.55, 3.89, 47.65], [-6.16, 1.85, 46.21], [-4.6, 3.21, 43.2], [-6.56, 3.89, 41.75], [-6.17, 1.85, 40.3], [-4.6, 3.21, 37.27], [-6.56, 3.89, 35.82], [-6.17, 1.85, 34.37], [-4.58, 3.22, 31.41], [-6.51, 3.91, 29.96], [-6.14, 1.88, 28.47], [-5.77, -0.2, 49.1], [-7.73, 0.49, 47.65], [-7.34, -1.56, 46.21], [-5.77, -0.2, 43.2], [-7.74, 0.48, 41.75], [-7.35, -1.56, 40.3], [-5.77, -0.2, 37.27], [-7.74, 0.48, 35.82], [-7.35, -1.56, 34.37], [-5.76, -0.17, 31.37], [-7.71, 0.51, 29.94], [-7.33, -1.52, 28.46], [-1.05, 3.89, 49.1], [-3.01, 4.57, 47.65], [-2.62, 2.53, 46.21], [-1.06, 3.89, 43.2], [-3.02, 4.57, 41.75], [-2.63, 2.53, 40.3], [-1.06, 3.89, 37.27], [-3.02, 4.57, 35.82], [-2.63, 2.53, 34.37], [-1.03, 3.93, 31.4], [-3.01, 4.59, 29.98], [-2.61, 2.57, 28.48]], "relaxed_positions_A": [[-5.5, -0.0, 6.9], [-4.43, 1.77, 7.57], [-2.07, 0.04, 7.56], [-1.75, 2.96, 7.57], [-5.5, 3.18, 8.59], [-2.75, 1.59, 8.8], [-3.85, 3.0, 9.87], [-6.18, 4.7, 9.88], [-6.48, 1.83, 9.87], [-5.5, -0.0, 10.82], [-5.5, 3.18, 11.7], [-1.63, 0.17, 12.64], [-2.09, 3.27, 12.64], [-4.54, 1.32, 12.64], [-2.75, 1.59, 13.61], [-5.5, 0.0, 13.99], [-1.12, 1.42, 14.97], [-3.42, 3.08, 14.97], [-3.71, 0.26, 14.97], [-5.5, 3.18, 15.9], [-2.75, 1.59, 16.79], [-7.13, 3.35, 17.72], [-4.84, 1.68, 17.72], [-4.54, 4.5, 17.72], [-2.75, 4.77, 18.7], [-5.5, 3.18, 19.08], [-6.63, 4.6, 20.05], [-6.17, 1.5, 20.05], [-3.71, 3.44, 20.05], [-2.75, 1.59, 20.98], [-5.51, -0.0, 21.88], [-4.4, 1.77, 22.81], [-2.06, 0.06, 22.85], [-1.77, 2.92, 22.81], [-5.5, 3.17, 23.89], [-2.76, 1.59, 24.11], [-3.83, 3.0, 25.13], [-6.15, 4.72, 25.14], [-6.5, 1.79, 25.11], [-2.76, 4.76, 25.87], [-8.25, 4.77, 6.9], [-7.18, -3.0, 7.57], [-4.82, 4.81, 7.56], [-4.5, -1.81, 7.57], [-8.25, -1.59, 8.59], [-5.5, 6.35, 8.8], [-6.6, -1.76, 9.87], [-0.67, 4.7, 9.88], [-0.98, 1.83, 9.87], [-8.25, 4.76, 10.82], [0.0, 3.18, 11.7], [-4.38, 4.94, 12.64], [-4.84, -1.5, 12.64], [-7.29, -3.44, 12.64], [-5.5, -3.18, 13.61], [-8.26, -4.77, 13.99], [-3.88, 6.18, 14.97], [-6.17, -1.68, 14.97], [-6.47, 5.03, 14.97], [0.0, 3.18, 15.9], [-5.5, -3.18, 16.79], [-1.63, 3.35, 17.72], [-7.59, -3.08, 17.72], [-7.29, -0.26, 17.72], [-5.5, 0.0, 18.7], [-8.26, -1.59, 19.08], [-1.12, 4.6, 20.05], [-0.67, 1.5, 20.05], [-6.47, -1.32, 20.05], [-5.5, 6.35, 20.98], [-0.0, -0.0, 21.85], [-7.17, -3.02, 22.85], [-4.84, 4.83, 22.81], [-4.52, -1.84, 22.81], [-0.01, 3.18, 23.9], [-5.5, 6.35, 24.11], [-6.57, -1.76, 25.12], [-0.7, 4.72, 25.13], [-1.03, 1.85, 25.15], [-5.51, -0.01, 25.88], [-2.75, 4.77, 6.9], [-1.68, 6.53, 7.57], [-7.57, 0.04, 7.56], [-7.26, 2.96, 7.57], [-2.75, 7.94, 8.59], [-8.25, 1.59, 8.8], [-1.1, 7.77, 9.87], [-3.42, -0.07, 9.88], [-3.73, 6.6, 9.87], [-2.75, 4.76, 10.82], [-2.75, -1.59, 11.7], [-7.13, 0.17, 12.64], [-7.59, 3.27, 12.64], [-1.79, 6.09, 12.64], [0.0, 6.36, 13.61], [-2.75, 4.77, 13.99], [-6.63, 1.42, 14.97], [-0.67, 7.85, 14.97], [-0.96, 5.03, 14.97], [-2.75, -1.59, 15.9], [0.0, 6.36, 16.79], [-4.38, -1.42, 17.72], [-2.09, 6.45, 17.72], [-1.79, -0.26, 17.72], [0.0, 0.0, 18.7], [-2.75, -1.59, 19.08], [-3.88, -0.17, 20.05], [-3.42, 6.26, 20.05], [-0.96, 8.21, 20.05], [-0.0, 6.35, 20.98], [-2.75, 4.76, 21.88], [-1.66, 6.54, 22.81], [-7.6, 0.06, 22.81], [-7.29, 2.95, 22.84], [-2.76, 7.94, 23.9], [-0.01, 6.34, 24.11], [-1.09, 7.73, 25.14], [-3.47, -0.04, 25.12], [-3.75, 6.56, 25.13], [-8.26, -4.76, 25.66], [-2.2, 0.52, 49.08], [-4.16, 1.2, 47.63], [-3.77, -0.84, 46.19], [-2.21, 0.52, 43.18], [-4.17, 1.2, 41.73], [-3.78, -0.84, 40.28], [-2.21, 0.52, 37.25], [-4.17, 1.2, 35.8], [-3.78, -0.84, 34.35], [-2.21, 0.53, 31.35], [-4.17, 1.19, 29.89], [-3.77, -0.85, 28.43], [-6.92, -3.57, 49.08], [-0.62, 1.88, 47.63], [-0.24, 9.37, 46.19], [-6.92, -3.57, 43.18], [-0.64, 1.88, 41.73], [-0.24, 9.37, 40.28], [-6.92, -3.57, 37.25], [-0.64, 1.88, 35.8], [-0.24, 9.37, 34.35], [-6.92, -3.57, 31.34], [-0.64, 1.91, 29.91], [-0.25, 9.36, 28.5], [-8.1, 2.56, 49.08], [-1.8, 8.01, 47.63], [-1.42, 5.97, 46.19], [-8.1, 2.56, 43.18], [-1.81, 8.01, 41.73], [-1.42, 5.97, 40.28], [-8.1, 2.56, 37.25], [-1.81, 8.01, 35.8], [-1.42, 5.97, 34.35], [-8.11, 2.55, 31.34], [-1.84, 7.99, 29.93], [-1.44, 5.97, 28.45], [-3.38, 6.65, 49.08], [-5.34, -2.2, 47.63], [-4.95, 5.29, 46.19], [-3.39, 6.65, 43.18], [-5.35, -2.2, 41.73], [-4.96, 5.28, 40.28], [-3.39, 6.65, 37.25], [-5.35, -2.2, 35.8], [-4.96, 5.28, 34.35], [-3.41, 6.65, 31.36], [-5.36, -2.21, 29.87], [-4.96, 5.27, 28.43], [-4.56, 3.24, 49.08], [-6.52, 3.92, 47.63], [-6.13, 1.88, 46.19], [-4.57, 3.24, 43.18], [-6.53, 3.92, 41.73], [-6.14, 1.88, 40.28], [-4.57, 3.24, 37.25], [-6.53, 3.92, 35.8], [-6.14, 1.88, 34.35], [-4.56, 3.23, 31.36], [-6.51, 3.91, 29.92], [-6.14, 1.89, 28.43], [-5.74, -0.16, 49.08], [-7.7, 0.52, 47.63], [-7.31, -1.52, 46.19], [-5.75, -0.16, 43.18], [-7.71, 0.52, 41.73], [-7.32, -1.52, 40.28], [-5.75, -0.16, 37.25], [-7.71, 0.52, 35.8], [-7.32, -1.52, 34.35], [-5.74, -0.17, 31.33], [-7.7, 0.51, 29.88], [-7.33, -1.53, 28.42], [-1.02, 3.92, 49.08], [-2.98, 4.6, 47.63], [-2.59, 2.56, 46.19], [-1.03, 3.92, 43.18], [-2.99, 4.6, 41.73], [-2.6, 2.56, 40.28], [-1.03, 3.92, 37.25], [-2.99, 4.6, 35.8], [-2.6, 2.56, 34.35], [-1.02, 3.93, 31.36], [-3.0, 4.6, 29.92], [-2.6, 2.57, 28.44]], "largest_force_eV_per_A": 0.047}, "run_times": ["structure search with the learned potential PET-MAD and D3 (204 atoms): 276 s on 16 vCPUs (Intel Xeon).", "r²SCAN+rVV10 potentials and edges of a bulk crystal in our DFT code, 2 runs (3 to 10 atoms): 5 to 6 s each on 16 vCPUs (AMD EPYC).", "HSE06 band edges of a bulk crystal in our DFT code, 2 runs (3 to 10 atoms): 8 to 25 s each on 16 vCPUs (AMD EPYC, Intel Xeon).", "r²SCAN+rVV10 relaxation of a slab in our DFT code, 3 runs (84 to 204 atoms): 44 to 772 s each on 16 vCPUs (AMD EPYC, Intel Xeon).", "r²SCAN+rVV10 single point of a slab in our DFT code (204 atoms): 474 s on 60 vCPUs (Intel Xeon).", "r²SCAN+rVV10 single point of a slab in our DFT code, 2 runs (84 to 120 atoms): 70 to 74 s each on 16 vCPUs (AMD EPYC, Intel Xeon)."]}